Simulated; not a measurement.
{"subject": "Segregation of B to the (10-12)[1-210] symmetric tilt boundary of Ru (hcp)", "series": ["Guests at the (10-12)[1-210] symmetric tilt boundary of Ru (hcp), in which the guest changes", "B at the grain boundaries of Ru (hcp), in which the boundary changes", "B at the (10-12)[1-210] symmetric tilt boundary of hcp metals, in which the host changes"], "method": "Plane-wave PAW r²SCAN, at a cutoff of 450 eV, with no spin–orbit coupling, zero-point energy or entropy. The periodic cell has 128 sites and one guest for every 0.69 nm² of the boundary, 8.3 Å from its images. Its size is fixed, and its second boundary, whose atoms are held, is 12.7 Å away. The learned potential PET-MAD proposed forms at the boundary from 55 starts. r²SCAN relaxed 7 of those forms, mostly the likeliest to be lowest. The perfect crystal, in a cell of 96 sites, was searched likewise. The starts had the guest both on sites and in holes, and an atom that it replaces goes to the perfect crystal. A guest beside a vacancy wasn't tried, and a large one may lie lower there. Relaxations ran to 0.015 eV/Å, looser than the program's default, on 6 k-points with a Gaussian smearing of 0.25 eV. Each energy is a single point on 36 k-points, at a smearing of 0.15 eV, with a search for lower electronic states, extrapolated to no smearing. In those the program solves a few k-points and interpolates to the rest, which isn't its default, and the search's trials take a coarser mesh. The other cells' meshes are about as dense. The other methods are such single points on r²SCAN's lowest structures, scaled to their own volume of Ru: PBEsol (360 eV, lengths × 0.9954) and RPBE (360 eV, lengths × 1.0116). Neighbours are an element's atoms up to 1.25 times as far as its nearest. A segregation energy is a form's energy less that of the guest's lowest form in the perfect crystal, so a negative one means that the boundary binds it. Whether the guest would dissolve or precipitate isn't tested.", "known_errors": "In our tests on 14 cases in metals, twice the area moved the lowest segregation energy by 0.04 eV on average (6% of the mean size, and at most 0.20 eV), and the change in the work of separation by 0.05 eV on average (5% of the mean size, and at most 0.39 eV). Harder searches on other potentials found a form over 0.05 eV lower, in the bulk or at the boundary, in none of 40 random cases, and on the faces in 1 of 40.", "lab_check": "This sort missed its lab check, of segregation energies in metals. Differences between guests' enthalpies in one metal were off by 0.43 eV, or 139% of their measured size. The median of three of our higher-energy boundaries stood for a polycrystal. Ours is the lowest site's energy at 0 K, while a measurement is made hot, and averages over many sites.", "clean_boundary": {"method": "r²SCAN", "crystal": "hcp", "disorientation_deg": 84.59, "energy_J_m2": 0.97, "excess_volume_A": 0.09, "work_of_separation_J_m2": 5.69, "roomiest_hole_radius_A": 1.89, "roomiest_hole_radius_in_the_bulk_A": 1.89, "repeat_in_coincidence_cells": 1, "found_by": "A search of 2,447 trials on interatomic potentials, ranked by the learned PET-MAD, varied the grains' slide, the boundary's number of atoms and its repeat, at the crystal's composition. r²SCAN relaxed the lowest candidates, and this is the lowest of those that ended soundly, or the simplest that ties with it."}, "in_the_perfect_crystal": [{"form": "interstitial", "r²SCAN": {"nearest_site_of_the_clean_cell_A": 1.89, "guest_to_neighbours_A": {"Ru": [2.02, 2.02, 2.02, 2.02, 2.02, 2.02]}, "guest_Voronoi_volume_A3": 8.2, "largest_move_of_the_host_A": 0.13, "guest_Bader_charge_e": -0.12}}, {"form": "in place of Ru", "r²SCAN": {"site_without_the_guest": {"neighbours": "12 Ru at a mean 2.67 Å", "Voronoi_volume_A3": 13.5}, "guest_off_that_site_A": 0.63, "guest_to_neighbours_A": {"Ru": [2.19, 2.19, 2.45, 2.46, 2.48, 2.48]}, "guest_Voronoi_volume_A3": 12.8, "largest_move_of_the_host_A": 0.06, "guest_Bader_charge_e": -0.16, "above_the_lowest_eV": 1.07}}], "at_the_boundary": [{"form": "interstitial, 1.3 Å from the plane", "such_places_per_nm2": 11.68, "r²SCAN": {"nearest_site_of_the_clean_cell_A": 1.84, "guest_to_neighbours_A": {"Ru": [2.03, 2.03, 2.07, 2.07, 2.19, 2.2]}, "guest_Voronoi_volume_A3": 9.4, "largest_move_of_the_host_A": 0.24, "guest_Bader_charge_e": -0.11, "segregation_energy_eV": -0.96}}, {"form": "in place of Ru, on the plane (the tightest site)", "such_places_per_nm2": 5.84, "r²SCAN": {"site_without_the_guest": {"neighbours": "11 Ru at a mean 2.61 Å", "Voronoi_volume_A3": 12.9}, "guest_to_neighbours_A": {"Ru": [2.42, 2.42, 2.42, 2.43, 2.48, 2.48, 2.48, 2.48, 2.7, 2.79, 2.79]}, "guest_Voronoi_volume_A3": 11.7, "largest_move_of_the_host_A": 0.14, "guest_Bader_charge_e": -0.24, "segregation_energy_eV": -0.58}}, {"form": "interstitial, 1.9 Å from the plane", "such_places_per_nm2": 11.68, "r²SCAN": {"nearest_site_of_the_clean_cell_A": 1.39, "guest_to_neighbours_A": {"Ru": [1.99, 2.02, 2.07, 2.07, 2.21, 2.21]}, "guest_Voronoi_volume_A3": 9.3, "largest_move_of_the_host_A": 0.63, "guest_Bader_charge_e": -0.09, "segregation_energy_eV": -0.39}}, {"form": "interstitial, on the plane", "such_places_per_nm2": 5.84, "r²SCAN": {"nearest_site_of_the_clean_cell_A": 1.83, "guest_to_neighbours_A": {"Ru": [1.99, 1.99, 2.02, 2.02, 2.1, 2.1]}, "guest_Voronoi_volume_A3": 8.7, "largest_move_of_the_host_A": 0.16, "guest_Bader_charge_e": -0.1, "segregation_energy_eV": -0.29}}, {"form": "in place of Ru, 2.9 Å from the plane", "such_places_per_nm2": 11.68, "r²SCAN": {"site_without_the_guest": {"neighbours": "12 Ru at a mean 2.68 Å", "Voronoi_volume_A3": 13.6}, "guest_to_neighbours_A": {"Ru": [2.4, 2.4, 2.42, 2.42, 2.49, 2.49, 2.52, 2.52, 2.64, 2.79, 2.79]}, "guest_Voronoi_volume_A3": 11.7, "largest_move_of_the_host_A": 0.5, "guest_Bader_charge_e": -0.24, "segregation_energy_eV": -0.08}}, {"form": "in place of Ru, 1.9 Å from the plane", "such_places_per_nm2": 11.68, "r²SCAN": {"site_without_the_guest": {"neighbours": "12 Ru at a mean 2.69 Å", "Voronoi_volume_A3": 13.6}, "guest_off_that_site_A": 0.59, "guest_to_neighbours_A": {"Ru": [2.24, 2.25, 2.35, 2.36, 2.36, 2.48, 2.75, 2.78]}, "guest_Voronoi_volume_A3": 12.5, "largest_move_of_the_host_A": 0.18, "guest_Bader_charge_e": -0.21, "segregation_energy_eV": 0.27}}, {"form": "in place of Ru, 0.9 Å from the plane (the roomiest site)", "such_places_per_nm2": 5.84, "r²SCAN": {"site_without_the_guest": {"neighbours": "13 Ru at a mean 2.79 Å", "Voronoi_volume_A3": 14.8}, "guest_off_that_site_A": 1.06, "guest_to_neighbours_A": {"Ru": [2.15, 2.16, 2.18, 2.25, 2.65, 2.65]}, "guest_Voronoi_volume_A3": 13.3, "largest_move_of_the_host_A": 0.13, "guest_Bader_charge_e": -0.12, "segregation_energy_eV": 0.96}}], "lowest_form": {"segregation_energy_eV": {"r²SCAN": -0.96, "PBEsol": -1.0, "RPBE": -0.86}, "agreement": "The methods agree on the sign. In r²SCAN, PBEsol and RPBE the boundary binds the guest. They span 0.14 eV, or 14% of the largest."}, "cohesion": {"method": "The cell is parted at the weakest cut that was found for the clean boundary (others may be as weak) by 13 Å of vacuum, with a dipole correction, and relaxed. The change in the work of separation is the guest's energy on the faces less that in its lowest form at the boundary (Rice and Wang's measure), so a positive one strengthens it and a negative one embrittles it. This is ideal brittle parting, with no plasticity, and it matters only as far as the guest gathers there. r²SCAN relaxed 3 of the potential's forms on the faces.", "lab_check": "This sort passed its lab check, of the sign of a guest's effect on cohesion in metals. Most of those measurements are loose, and the size of the change is unchecked.", "with_the_guest_in_its_lowest_form_on_or_just_under_either_face": {"form": "added, 0.4 Å beneath the outermost plane of a face, though open to the vacuum", "r²SCAN": {"guest_to_neighbours_A": {"Ru": [2.07, 2.07, 2.11, 2.11]}, "largest_move_of_the_host_A": 0.08, "guest_Bader_charge_e": -0.15, "change_in_work_function_eV": 0.02, "segregation_energy_eV": -2.05}, "change_in_work_of_separation_eV_per_guest": {"r²SCAN": -1.09, "PBEsol": -1.07, "RPBE": -0.92}, "at_this_coverage": {"r²SCAN": {"J_m2": -0.25, "percent_of_the_clean_work": -4.5}}, "agreement": "The methods agree on the sign. In r²SCAN, PBEsol and RPBE it lowers the work of separation of the boundary. They span 0.17 eV, or 16% of the largest."}, "with_the_guest_left_where_that_cut_finds_it": "the same form"}, "structure": {"about": "The lowest form at the boundary, relaxed in r²SCAN, in Å, from the guest outwards. The boundary is normal to z.", "cell": [[5.408, 6.333, 0.0], [-5.408, 6.333, 0.0], [0.0, 0.0, 25.388]], "atoms": "B 0.00 0.00 0.00; Ru 0.01 -1.88 0.76; Ru 0.01 2.03 0.08; Ru -1.42 -0.01 -1.50; Ru 1.43 -0.01 -1.50; Ru -1.36 0.27 1.70; Ru 1.37 0.27 1.69; Ru -1.35 -2.60 -1.28; Ru 1.36 -2.60 -1.28; Ru -2.71 -1.74 0.69; Ru 0.01 1.96 -2.64; Ru -2.70 1.89 0.03; Ru 2.72 -1.74 0.69; Ru 2.71 1.89 0.03; Ru 0.01 -1.49 3.31; Ru 0.01 -1.72 -3.24; Ru -1.36 2.86 2.19; Ru 1.37 2.86 2.19; Ru 0.01 1.10 3.78; Ru -1.35 3.76 -1.28; Ru 1.36 3.76 -1.28; Ru -2.71 1.94 -2.61; Ru -4.04 0.01 -1.27; Ru 2.73 1.94 -2.61; Ru 4.06 0.01 -1.27; Ru -1.36 -3.50 2.20; Ru 1.37 -3.50 2.20; Ru -4.03 0.27 1.66; Ru 4.04 0.27 1.66; Ru -1.34 0.29 -4.21; Ru 1.36 0.28 -4.21; Ru 0.01 -4.47 0.05; Ru -2.70 -1.48 3.27; Ru 2.71 -1.48 3.27; Ru -2.69 -1.71 -3.25; Ru 2.70 -1.71 -3.25; Ru 0.01 4.66 0.69; Ru -2.70 1.11 3.79; Ru 2.71 1.11 3.79; Ru 0.01 -4.44 -2.59; Ru -1.35 -0.62 5.37; Ru 1.36 -0.61 5.37; Ru 0.01 4.63 -3.25; Ru -1.34 2.87 -4.75; Ru 1.36 2.87 -4.75; Ru -4.05 0.29 -4.21; Ru 0.01 4.85 3.27; Ru 4.06 0.29 -4.20; Ru -1.34 3.11 4.82; Ru 1.36 3.11 4.82; Ru -1.35 -3.22 4.83; Ru 1.36 -3.22 4.83; Ru 0.01 -1.47 -5.82; Ru -1.35 -3.47 -4.74; Ru 1.36 -3.47 -4.74; Ru 0.01 1.12 -6.32; Ru 0.01 -5.23 3.77; Ru 0.01 1.40 6.42; Ru -2.70 -1.47 -5.82; Ru 2.71 -1.47 -5.82; Ru -4.05 -0.62 5.36; Ru 4.06 -0.62 5.36; Ru -2.70 1.12 -6.31; Ru 2.71 1.12 -6.31; Ru -2.70 1.40 6.42; Ru 2.71 1.40 6.42; Ru 0.01 -2.34 6.90; Ru 0.01 4.87 -5.82; Ru -2.70 -2.34 6.90; Ru 2.71 -2.34 6.90; Ru 0.01 3.99 6.90; Ru -1.35 -0.60 -7.90; Ru 1.36 -0.60 -7.90; Ru 0.01 -4.93 6.41; Ru -1.35 -0.35 7.99; Ru 1.36 -0.35 7.99; Ru -1.35 3.13 -7.36; Ru 1.36 3.13 -7.36; Ru -1.35 -3.20 -7.36; Ru 1.36 -3.20 -7.36; Ru 0.01 -5.22 -6.31; Ru -4.05 -0.60 -7.90; Ru -1.35 2.23 8.51; Ru 4.06 -0.60 -7.90; Ru 1.36 2.23 8.51; Ru -4.05 -0.35 7.99; Ru 4.06 -0.35 7.99; Ru 0.01 1.41 -8.95; Ru -2.70 1.41 -8.95; Ru 2.71 1.41 -8.95; Ru -1.35 -4.10 8.51; Ru 1.36 -4.10 8.51; Ru 0.00 -2.10 9.47; Ru 0.00 -2.33 -9.44; Ru -2.70 -2.10 9.47; Ru 2.71 -2.10 9.47; Ru -2.70 -2.33 -9.44; Ru 2.71 -2.33 -9.44; Ru 0.00 0.63 10.12; Ru 0.01 -4.92 -8.95; Ru 0.00 4.00 -9.44; Ru 0.00 4.23 9.47; Ru -2.70 0.63 10.12; Ru 2.71 0.63 10.12; Ru -1.35 -0.34 -10.53; Ru 1.36 -0.34 -10.53; Ru -4.05 -0.34 -10.53; Ru 4.06 -0.34 -10.52; Ru -1.35 2.24 -11.05; Ru 1.36 2.24 -11.05; Ru -1.35 -1.22 11.42; Ru 1.36 -1.22 11.42; Ru 0.00 -5.70 10.12; Ru -1.35 2.52 11.42; Ru 1.36 2.52 11.42; Ru -1.35 -4.10 -11.05; Ru 1.36 -4.10 -11.05; Ru -1.35 -3.81 11.42; Ru 1.36 -3.81 11.42; Ru -4.05 -1.22 11.42; Ru 4.06 -1.22 11.42; Ru 0.00 -2.10 -12.01; Ru -2.70 -2.10 -12.01; Ru 2.71 -2.10 -12.01; Ru 0.00 0.63 -12.65; Ru 0.00 4.23 -12.01; Ru -2.70 0.63 -12.65; Ru 2.71 0.63 -12.65; Ru 0.00 -5.70 -12.65"}, "run_times": ["relaxations with the learned potential PET-MAD, which propose the guest's sites, 3 runs (96 to 128 atoms): 93 to 306 s each on 16 vCPUs (AMD EPYC).", "r²SCAN relaxation, 15 runs (96 to 129 atoms): 79 to 1,264 s each on 8 vCPUs (AMD EPYC, Intel Xeon).", "r²SCAN single point, with a search for lower electronic states, in the DFT code, 3 runs (96 to 97 atoms): 659 to 976 s each on 8 vCPUs (AMD EPYC).", "PBEsol stresses of the perfect crystal, for its lattice, in the DFT code (2 atoms): 13 s on 16 vCPUs (AMD EPYC).", "PBEsol single point, with a search for lower electronic states, in the DFT code, 2 runs (96 to 97 atoms): 295 to 452 s each on 8 vCPUs (AMD EPYC).", "RPBE stresses of the perfect crystal, for its lattice, in the DFT code (2 atoms): 13 s on 16 vCPUs (AMD EPYC).", "RPBE single point, with a search for lower electronic states, in the DFT code, 2 runs (96 to 97 atoms): 255 to 383 s each on 8 vCPUs (AMD EPYC).", "r²SCAN single point, with a search for lower electronic states, in the DFT code (128 atoms): 493 s on 16 vCPUs (AMD EPYC).", "r²SCAN single point, with a search for lower electronic states, in the DFT code, 9 runs (128 to 129 atoms): 39 to 67 s each on one H200.", "PBEsol single point, with a search for lower electronic states, in the DFT code (129 atoms): 25 s on one H100.", "PBEsol single point, with a search for lower electronic states, in the DFT code, 3 runs (128 to 129 atoms): 20 to 35 s each on one H200.", "RPBE single point, with a search for lower electronic states, in the DFT code, 4 runs (128 to 129 atoms): 20 to 32 s each on one H200.", "r²SCAN relaxation, 4 runs (128 to 129 atoms): 13 to 19 s each on one H200."]}